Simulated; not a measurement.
{"formula": "Ba3Bi2O6", "space_group": "P-1", "property": "Bader charges", "method": {"name": "r²SCAN, with Bader's analysis of the density", "program": "our DFT code", "known_error": "In our tests on over 100 crystals, our DFT code's and VASP's mean charges of an element differed by 0.01 e in the median, and by about 0.3 e at most, in perchlorates, where our DFT code's match a calculation with all the electrons."}, "notes": ["Sites are numbered by element in the order of the structure's list, and are given only where an element's atoms differ by 0.05 e or more.", "A Bader charge is not an oxidation state: in a salt it's usually smaller, and in an alloy it also counts how the atoms share the space.", "Our own script averages the atoms' charges, and gives any maximum of the density on a bond between two like atoms of a non-metal or metalloid to those atoms.", "The values leave out spin–orbit coupling."], "values": {"mean_charges_e": {"Ba": 1.58, "Bi": 1.59, "O": -1.32}, "charges_of_unlike_sites_e": {"Bi1": 1.63, "Bi2": 1.59, "Bi3": 1.54}, "mean_basin_volumes_Å3": {"Ba": 25.4, "Bi": 25.4, "O": 17.4}}, "structure": {"cell": {"a": 6.344, "b": 9.93, "c": 12.091, "alpha": 74.26, "beta": 89.59, "gamma": 71.58}, "sites": [["Ba", "1a", 0, 0, 0], ["Ba", "2i", 0.1159, 0.7279, 0.7838], ["Ba", "2i", 0.1799, 0.6026, 0.1997], ["Ba", "2i", 0.4065, 0.2095, 0.4254], ["Ba", "2i", 0.4925, 0.0343, 0.799], ["Bi", "2i", 0.0475, 0.8916, 0.3836], ["Bi", "2i", 0.2535, 0.5029, 0.5742], ["Bi", "2i", 0.3497, 0.3398, 0.989], ["O", "2i", 0.0278, 0.4212, 0.3456], ["O", "2i", 0.1181, 0.8757, 0.2193], ["O", "2i", 0.2229, 0.0391, 0.3699], ["O", "2i", 0.2579, 0.9453, 0.6676], ["O", "2i", 0.2758, 0.32, 0.1562], ["O", "2i", 0.2798, 0.1553, 0.9752], ["O", "2i", 0.3049, 0.7449, 0.9835], ["O", "2i", 0.3115, 0.279, 0.6396], ["O", "2i", 0.4449, 0.5557, 0.6853]], "relaxed_in": "r²SCAN", "starting_structure": "a guess, made by putting other elements into another crystal's structure, and relaxing or resizing it with learned potentials"}, "ground_state": {"method": "r²SCAN", "program": "our DFT code", "energy_above_hull_meV_per_atom": 0, "magnetic_order": "none"}, "notes_on_the_results": {"notes": ["The remaining notes are on the crystal's structure and ground state.", "An estimate puts this formula's other structure higher. It rests on a stored DFT result in VASP's r²SCAN, shifted by a fit to the scale of our DFT code's r²SCAN. Only the shift depends on a structure that a learned potential relaxed.", "Without spin–orbit coupling, a wide gap in r²SCAN of an oxide of Bi is typically within about 10% of the measured edge of absorption."]}, "run_times": {"this_property": ["Our DFT code, r²SCAN single point with Bader charges (33 atoms, 72 k-points): 25 s on 16 vCPUs (AMD EPYC)."]}}